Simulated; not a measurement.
{"formula": "LaPdGeSi", "space_group": "Cmcm", "property": "Bader charges", "method": {"name": "r²SCAN, with Bader's analysis of the density", "program": "our DFT code", "known_error": "In our tests on over 100 crystals, our DFT code's and VASP's mean charges of an element differed by 0.01 e in the median, and by about 0.3 e at most, in perchlorates, where our DFT code's match a calculation with all the electrons."}, "notes": ["A Bader charge is not an oxidation state: in a salt it's usually smaller, and in an alloy it also counts how the atoms share the space.", "Our own script averages the atoms' charges, and gives any maximum of the density on a bond between two like atoms of a non-metal or metalloid to those atoms.", "Electrons between the atoms, as in an electride, count as an atom's unless the density has a maximum there."], "structure": {"cell": {"a": 4.342, "b": 17.382, "c": 4.314}, "sites": [["La", "4c", 0, 0.1079, 0.25], ["Pd", "4c", 0, 0.3157, 0.25], ["Ge", "4c", 0, 0.4609, 0.25], ["Si", "4c", 0, 0.7497, 0.25]], "relaxed_in": "r²SCAN", "starting_structure": "a guess, made by putting other elements into another crystal's structure, and relaxing or resizing it with learned potentials"}, "values": {"mean_charges_e": {"La": 1.54, "Pd": -1.13, "Ge": -0.72, "Si": 0.3}, "mean_basin_volumes_Å3": {"La": 22.0, "Pd": 20.5, "Ge": 23.9, "Si": 15.0}}, "ground_state": {"method": "r²SCAN", "program": "our DFT code", "energy_above_hull_meV_per_atom": 0, "magnetic_order": "none"}, "notes_on_the_results": {"notes": ["The remaining notes are on the crystal's structure and ground state.", "The crystal's relaxation began in space group P2_1/m with 8 atoms in the primitive cell, and ended within 0.03 Å of the higher symmetry of space group Cmcm."]}, "run_times": {"this_property": ["Our DFT code, r²SCAN single point with Bader charges (8 atoms, 576 k-points): 19 s on 16 vCPUs (AMD EPYC)."]}}